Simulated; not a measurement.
{"formula": "HfAuGe2", "space_group": "P4/nmm", "property": "Bader charges", "method": {"name": "r²SCAN, with Bader's analysis of the density", "program": "our DFT code", "known_error": "In our tests on over 100 crystals, our DFT code's and VASP's mean charges of an element differed by 0.01 e in the median, and by about 0.3 e at most, in perchlorates, where our DFT code's match a calculation with all the electrons."}, "notes": ["Sites are numbered by element in the order of the structure's list, and are given only where an element's atoms differ by 0.05 e or more.", "A Bader charge is not an oxidation state: in a salt it's usually smaller, and in an alloy it also counts how the atoms share the space.", "Our own script averages the atoms' charges, and gives any maximum of the density on a bond between two like atoms of a non-metal or metalloid to those atoms.", "Electrons between the atoms, as in an electride, count as an atom's unless the density has a maximum there.", "The values leave out spin–orbit coupling."], "values": {"mean_charges_e": {"Hf": 1.59, "Au": -0.52, "Ge": -0.54}, "charges_of_unlike_sites_e": {"Ge1": -0.57, "Ge2": -0.5}, "mean_basin_volumes_Å3": {"Hf": 14.3, "Au": 18.9, "Ge": 19.1}}, "structure": {"origin_choice": 2, "cell": {"a": 3.897, "c": 9.391}, "sites": [["Hf", "2c", 0.25, 0.25, 0.2726], ["Au", "2a", 0.75, 0.25, 0], ["Ge", "2b", 0.75, 0.25, 0.5], ["Ge", "2c", 0.25, 0.25, 0.7908]], "relaxed_in": "r²SCAN", "starting_structure": "a guess, made by putting other elements into another crystal's structure, and relaxing or resizing it with learned potentials"}, "ground_state": {"method": "r²SCAN", "program": "our DFT code", "energy_above_hull_meV_per_atom": 92, "magnetic_order": "none"}, "run_times": {"this_property": ["Our DFT code, r²SCAN single point with Bader charges (8 atoms, 600 k-points): 19 s on 4 vCPUs (AMD EPYC)."]}}